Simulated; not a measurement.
{"material": "I-42m Zr₃GeO₈(101) on R-3m Ba₃V₂O₈(01-12)", "family": "junctions of semiconductors and insulators", "design": {"substrate": "Ba3V2O8", "film": "Zr3GeO8", "fit": 1}, "method": "One abrupt interface between two stoichiometric slabs in vacuum, at 0 K, with the film strained to the substrate. Indices are on the axes of each space group's standard setting. Each crystal was relaxed beforehand in r²SCAN+rVV10 in VASP. The learned potential PET-MAD ranked its faces and endings, and with D3 chose the arrangement, and but for magnetic metals and some other magnets set the film's thinning and inner displacements and each slab's far face, which DFT holds as they are. r²SCAN+rVV10 in our DFT code (PAW, 480 eV, dipole correction) relaxed up to 6 Å on each side of the interface, and the same atoms of each slab alone, for up to three pairs of endings. The values are those of the pair with the highest work of separation less the cost of its two cuts, which is the potential's less what the bare slabs gain in DFT. Band edges are those of the unstrained bulk crystals in HSE06, plus any spin–orbit shift from r²SCAN in VASP, lined up by the atoms' potentials in each slab's middle, and followed to the interface along any field there.", "check_against_measurements": {"summary": "The valence offsets were compared with published measurements on 103 pairs, whatever face was measured, and the conduction offsets on 40, many of them derived from measured gaps. They were 0.91 and 0.93 eV off (root mean square). Half of the valence offsets were within 0.38 eV, but 19 missed by over 1 eV, and the worst by 3.9 eV. Sorted afterwards, those with a face that is said to be made neutral by a partly filled plane, or with a warning of a field, did no better than predicting no change, and those with a gap of over 6 eV were about 1.2 eV off. The work and the dipole are unchecked. About a fifth of the library was added after this comparison: most of its magnets, ordered alloys and semimetals, every crystal of over 24 atoms, and those with Pr, Nd or a noble gas.", "properties": {"valence offset": {"bar": "missed, with a mean error in a change of 0.92 eV, against a bar of 0.35 and 1.76 for predicting no change", "least_change_taken_as_resolved": "0.95 eV"}, "conduction offset": {"bar": "missed, with a mean error in a change of 0.70 eV, against a bar of 0.35 and 1.42 for predicting no change", "least_change_taken_as_resolved": "0.95 eV"}}}, "known_limit": "Our DFT code often warns that a k-mesh, which is shifted off Γ, lacks the crystal's symmetry. For 107 bulk crystals with that warning, the HSE06 gaps were within 0.1 eV of VASP's. Its effect on the slabs is untested.", "warnings": ["Nothing tests how far the two crystals would react in time, or whether this interface could be grown. Other faces, endings or oxygen contents can give very different values."], "caution": "Some of these results are doubtful; see the notes after them.", "substrate": {"formula": "Ba3V2O8", "space_group": "R-3m", "lattice_lengths_A": [5.751, 5.751, 21.286], "face": "(01-12)", "cells_in_the_ending": 1, "outer_planes_before_relaxing": "BaO, O at 0.5 Å, V at 1.2 Å, BaO₄ at 2.1 Å", "on_the_relaxed_bare_face": "each element's outermost atom lies at a depth of 0.0 Å for O, 0.5 Å for Ba and 1.3 Å for V", "hse06_gap_eV": 5.34, "r2scan_rvv10_gap_without_spin_orbit_coupling_eV": 4.16, "spin_orbit_coupling_included": true, "bare_ionisation_energy_eV": 6.83, "bare_electron_affinity_eV": 1.49}, "film": {"formula": "Zr3GeO8", "space_group": "I-42m", "lattice_lengths_A": [5.009, 5.009, 10.454], "face": "(101)", "cells_in_the_ending": 1, "outer_planes_before_relaxing": "ZrO, O₂ at 0.8 Å, Ge at 1.4 Å, O₂ at 2.0 Å", "on_the_relaxed_bare_face": "each element's outermost atom lies at a depth of 0.0 Å for O, 0.4 Å for Zr and 1.1 Å for Ge", "note": "The lattice lengths are the unstrained crystal's, and the bare levels the strained film's.", "hse06_gap_eV": 5.72, "r2scan_rvv10_gap_without_spin_orbit_coupling_eV": 4.58, "spin_orbit_coupling_included": true, "bare_ionisation_energy_eV": 7.61, "bare_electron_affinity_eV": 1.9}, "fit": "3 cells of Zr₃GeO₈(101) on 2 of Ba₃V₂O₈(01-12), with [13-1] along [20-2-1], in 90.1 Å² and 248 atoms; the film is strained by +4.3% and −0.8% in the plane and −1.4% along its normal", "values": {"valence_offset_eV": 0.39, "conduction_offset_eV": 0.76, "work_of_separation_J_per_m2": 1.56, "shortest_distance_across_A": 2.1, "interface_dipole_eV": 1.17, "alignment": "staggered (type II), with the lower conduction edge in Ba₃V₂O₈ and the higher valence edge in Zr₃GeO₈"}, "standard_errors": {}, "definitions": {"valence_offset_eV": "The film's valence edge less the substrate's.", "conduction_offset_eV": "The film's conduction edge less the substrate's.", "work_of_separation_J_per_m2": "The energy to part the interface into two relaxed slabs, with the film still strained.", "shortest_distance_across_A": "The shortest distance between an atom of the substrate and one of the film.", "interface_dipole_eV": "How far joining raises the film's levels against the substrate's, from where a common vacuum level puts them."}, "search": ["the learned potential PET-MAD, with D3's dispersion, relaxed 48 placings of 3 pairs of endings, and has a work of separation of 1.60 J/m² for this one", "Ba₃V₂O₈ ends, before relaxing and in one cell of its face, in BaO, O at 0.5 Å, V at 1.2 Å, BaO₄ at 2.1 Å", "Zr₃GeO₈ ends, before relaxing and in one cell of its face, in ZrO, O₂ at 0.8 Å, Ge at 1.4 Å, O₂ at 2.0 Å"], "other_endings": ["in the same DFT with Zr₃GeO₈ ending in ZrO, O at 0.3 Å, ZrO at 1.2 Å, O₂ at 1.8 Å, which ranks 0.10 J/m² behind: valence offset +0.09 eV, conduction offset +0.47 eV, dipole +0.96 eV and work of separation 1.46 J/m², with a bare ionisation energy of 7.70 eV for Zr₃GeO₈ and Zr–O nearest across (its joined cell's furthest atom, of O, moved 0.74 Å; less sure, for a field in a slab)", "in the same DFT with Zr₃GeO₈ ending in O, ZrO at 0.6 Å, ZrO at 1.5 Å, O at 1.8 Å (the cut goes through a plane of O₂, and leaves it partly filled, with O), which ranks 0.32 J/m² behind: valence offset +0.49 eV, conduction offset +0.87 eV, dipole +1.28 eV and work of separation 1.31 J/m², with a bare ionisation energy of 7.62 eV for Zr₃GeO₈ and Zr–O nearest across (its joined cell's furthest atom, of Ba, moved 0.68 Å; less sure, for a field in a slab)"], "bonding": "shortest distance across 2.10 Å (Zr–O, the film's atom first); contacts within 1.17 times their covalent radii and 0.7 Å of both atoms' shortest: Zr–O 4.4 per nm² at 2.10–2.29 Å, O–Ba 5.5 per nm² at 2.54–2.91 Å", "structure": {"cell_A": [[5.751, 7.834, 0.0], [-5.751, 7.834, 0.0], [0.0, 0.0, 50.4]], "symbols": "O Ba O V O O Ba O O V O Ba O O Ba O V O O Ba O O V O Ba O O Ba O V O O Ba O O V O Ba O O Ba O V O O Ba O O V O Ba O O Ba O V O O Ba O O V O Ba O O Ba O V O O Ba O O V O Ba O O Ba O V O O Ba O O V O Ba O O Ba O V O O Ba O O V O Ba O O Zr O O Zr O O Ge O O Zr O O Zr O O Zr O O Ge O O Zr O O Zr O O Zr O O Ge O O Zr O O Zr O O Zr O O Ge O O Zr O O Zr O O Zr O O Ge O O Zr O O Zr O O Zr O O Ge O O Zr O O Zr O O Zr O O Ge O O Zr O O Zr O O Zr O O Ge O O Zr O O Zr O O Zr O O Ge O O Zr O O Zr O O Zr O O Ge O O Zr O O Zr O O Zr O O Ge O O Zr O O Zr O O Zr O O Ge O O Zr O", "substrate_atoms": 104, "positions_from_the_learned_potential_A": [[-0.01, 6.18, 6.91], [2.87, 5.49, 7.48], [-0.03, 1.03, 7.72], [-0.01, 7.28, 8.2], [1.46, 3.85, 9.01], [-1.46, 11.69, 9.02], [-2.87, 9.37, 9.24], [4.3, 7.01, 9.17], [1.45, 7.02, 9.15], [0.0, 3.64, 9.89], [0.0, 9.95, 10.65], [2.88, 5.39, 11.0], [-0.0, 4.82, 11.14], [-2.88, 8.11, 11.57], [0.0, 7.56, 11.73], [-2.87, 10.85, 12.07], [-2.88, 9.32, 12.79], [4.27, 5.93, 13.49], [1.48, 5.93, 13.49], [-0.0, 3.61, 13.63], [-4.27, 9.13, 13.77], [-1.48, 9.13, 13.77], [2.88, 5.74, 14.46], [2.88, 4.2, 15.19], [-0.0, 15.33, 15.48], [2.88, 6.95, 15.68], [0.0, 2.38, 16.09], [-2.88, 9.67, 16.29], [0.0, 5.14, 16.58], [0.0, 3.59, 17.3], [-4.35, 8.04, 18.0], [-1.4, 8.04, 18.0], [2.88, 5.72, 18.14], [-1.4, 11.24, 18.28], [1.4, 3.41, 18.28], [-0.0, 0.02, 18.98], [-0.0, 14.12, 19.64], [-2.87, 9.61, 19.99], [-0.0, 1.19, 20.23], [2.87, 4.57, 20.6], [0.01, 3.97, 20.74], [2.91, 7.33, 21.27], [2.89, 5.73, 21.87], [-1.57, 9.94, 22.6], [1.47, 2.36, 22.5], [5.68, 7.81, 22.74], [1.44, 5.53, 22.75], [-1.39, 13.31, 22.71], [-2.97, 9.9, 23.54], [-3.36, 8.34, 24.2], [0.23, 12.1, 24.61], [-2.94, 11.22, 24.67], [-0.01, 14.02, 6.91], [-2.88, 5.49, 7.48], [-0.03, 8.87, 7.72], [-0.01, 15.11, 8.2], [1.46, 11.68, 9.01], [-1.46, 3.85, 9.02], [2.88, 9.37, 9.24], [-1.45, 7.01, 9.17], [-4.3, 7.02, 9.15], [0.0, 11.47, 9.89], [0.0, 2.11, 10.65], [-2.87, 5.39, 11.0], [-0.0, 12.66, 11.14], [2.87, 8.11, 11.57], [0.0, 15.39, 11.73], [2.88, 10.85, 12.07], [2.88, 9.32, 12.79], [-1.48, 5.93, 13.49], [-4.27, 5.93, 13.49], [-0.0, 11.45, 13.63], [1.48, 9.13, 13.77], [4.27, 9.13, 13.77], [-2.88, 5.74, 14.46], [-2.88, 4.2, 15.19], [-0.0, 7.49, 15.48], [-2.88, 6.95, 15.68], [-0.0, 10.21, 16.09], [2.88, 9.67, 16.29], [0.0, 12.97, 16.58], [0.0, 11.43, 17.3], [1.4, 8.04, 18.0], [4.35, 8.04, 18.0], [-2.88, 5.72, 18.14], [-1.4, 3.41, 18.28], [1.4, 11.24, 18.28], [0.0, 7.85, 18.98], [0.03, 6.3, 19.67], [2.87, 9.6, 19.98], [-0.01, 9.03, 20.21], [-2.86, 4.51, 20.59], [-0.02, 11.8, 20.84], [-2.8, 7.26, 21.05], [-2.86, 5.74, 21.8], [-1.49, 2.32, 22.54], [1.45, 10.02, 22.48], [0.01, 7.77, 22.64], [1.42, 13.41, 22.66], [-1.44, 5.54, 22.73], [2.83, 9.92, 23.47], [2.96, 8.53, 24.46], [-0.06, 3.95, 24.28], [2.67, 11.06, 24.72], [2.14, 10.67, 43.49], [3.63, 6.6, 42.79], [-0.27, 13.82, 43.12], [5.03, 8.28, 42.18], [1.16, 9.6, 42.12], [2.39, 7.87, 41.66], [3.45, 10.57, 41.24], [-1.0, 1.56, 40.84], [0.19, 13.15, 40.22], [1.01, 10.54, 40.26], [2.21, 6.95, 39.71], [4.21, 8.38, 39.5], [3.75, 5.94, 38.75], [-0.07, 14.74, 38.62], [1.85, 8.56, 38.46], [1.36, 11.1, 37.79], [3.4, 9.54, 37.54], [4.61, 7.93, 37.03], [-0.31, 13.22, 36.98], [1.0, 6.94, 36.4], [2.29, 8.03, 35.83], [3.13, 10.56, 35.78], [4.36, 6.93, 35.25], [0.65, 11.09, 35.02], [0.15, 13.77, 34.35], [2.07, 9.55, 34.17], [3.99, 8.56, 34.0], [3.51, 5.88, 33.33], [-0.21, 1.71, 33.08], [1.01, 10.54, 32.57], [1.84, 7.99, 32.53], [3.15, 6.94, 31.94], [4.43, 8.03, 31.38], [-0.47, 13.17, 31.25], [0.73, 9.63, 30.74], [2.78, 10.91, 30.74], [2.27, 8.51, 29.85], [4.14, 9.59, 29.8], [0.23, 0.55, 29.44], [-0.17, 13.56, 28.47], [1.83, 7.02, 28.56], [2.97, 10.57, 28.23], [3.76, 7.94, 27.66], [-0.85, 14.5, 27.08], [0.82, 10.58, 26.71], [1.28, 8.12, 26.93], [2.75, 9.58, 26.45], [-1.56, 13.26, 26.01], [2.14, 5.45, 43.49], [-2.12, 9.21, 42.79], [-0.27, 8.6, 43.12], [-0.72, 10.89, 42.18], [1.16, 4.38, 42.12], [-3.36, 10.48, 41.66], [3.45, 5.35, 41.24], [-1.0, 12.01, 40.84], [0.19, 7.93, 40.22], [1.01, 5.32, 40.26], [-3.54, 9.56, 39.71], [-1.54, 10.99, 39.5], [-2.0, 8.55, 38.75], [-0.07, 9.52, 38.62], [1.85, 3.34, 38.46], [1.36, 5.88, 37.79], [-2.35, 12.15, 37.54], [-1.14, 10.54, 37.03], [-0.31, 7.99, 36.98], [1.0, 1.72, 36.4], [-3.46, 10.64, 35.83], [3.13, 5.33, 35.78], [-1.4, 9.54, 35.25], [0.65, 5.86, 35.02], [0.15, 8.55, 34.35], [2.07, 4.33, 34.17], [-1.76, 11.17, 34.0], [-2.25, 8.49, 33.33], [-0.21, 12.15, 33.08], [1.01, 5.31, 32.57], [1.84, 2.77, 32.53], [-2.6, 9.55, 31.94], [-1.3, 10.6, 31.33], [-0.48, 7.9, 31.29], [0.79, 4.39, 30.78], [2.75, 5.84, 30.62], [2.33, 3.34, 29.89], [-1.49, 12.16, 29.64], [0.43, 11.24, 29.49], [-0.3, 8.51, 28.88], [-3.93, 9.49, 28.85], [2.95, 5.33, 28.21], [-1.66, 10.73, 27.9], [-0.38, 9.32, 27.27], [0.81, 4.71, 26.71], [-3.95, 9.83, 26.88], [2.77, 3.97, 26.68], [-1.39, 8.61, 26.03], [-3.61, 8.06, 43.49], [-2.12, 3.99, 42.79], [-0.27, 3.38, 43.12], [-0.72, 5.67, 42.18], [-4.59, 6.99, 42.12], [-3.36, 5.26, 41.66], [-2.3, 7.96, 41.24], [-1.0, 6.78, 40.84], [0.19, 2.71, 40.22], [-4.74, 7.93, 40.26], [2.21, 12.17, 39.71], [-1.54, 5.77, 39.5], [-2.0, 3.33, 38.75], [-0.07, 4.3, 38.62], [-3.9, 5.95, 38.46], [-4.39, 8.49, 37.79], [-2.35, 6.93, 37.54], [-1.14, 5.31, 37.03], [-0.31, 2.77, 36.98], [1.0, 12.16, 36.4], [-3.46, 5.42, 35.83], [-2.62, 7.94, 35.78], [-1.4, 4.32, 35.25], [-5.1, 8.47, 35.02], [0.15, 3.32, 34.35], [-3.68, 6.94, 34.17], [-1.76, 5.95, 34.0], [-2.25, 3.27, 33.33], [-0.21, 6.93, 33.08], [-4.75, 7.93, 32.57], [-3.91, 5.38, 32.53], [-2.6, 4.33, 31.94], [-1.31, 5.37, 31.31], [-0.42, 2.7, 31.31], [-5.02, 6.93, 30.82], [-3.04, 8.45, 30.61], [-3.54, 5.88, 29.85], [-1.57, 6.88, 29.67], [0.35, 5.92, 29.45], [-0.06, 3.08, 28.91], [1.86, 12.41, 28.29], [-2.86, 7.82, 28.19], [-1.74, 5.2, 28.16], [-0.61, 4.01, 27.52], [-5.49, 7.59, 26.06], [-3.8, 5.65, 26.56], [-3.41, 7.71, 26.26], [-1.14, 2.85, 26.32]], "relaxed_positions_A": [[-0.01, 6.18, 6.91], [2.87, 5.49, 7.48], [-0.03, 1.03, 7.72], [-0.01, 7.28, 8.2], [1.46, 3.85, 9.01], [-1.46, 11.69, 9.02], [-2.87, 9.37, 9.24], [4.3, 7.01, 9.17], [1.45, 7.02, 9.15], [0.0, 3.64, 9.89], [0.0, 9.95, 10.65], [2.88, 5.39, 11.0], [0.0, 4.82, 11.14], [-2.88, 8.11, 11.57], [0.0, 7.56, 11.73], [-2.87, 10.85, 12.07], [-2.88, 9.32, 12.79], [4.27, 5.93, 13.49], [1.48, 5.93, 13.49], [0.0, 3.61, 13.63], [-4.27, 9.13, 13.77], [-1.48, 9.13, 13.77], [2.88, 5.74, 14.46], [2.88, 4.2, 15.19], [0.0, 15.33, 15.48], [2.88, 6.95, 15.68], [0.0, 2.38, 16.09], [-2.88, 9.67, 16.29], [0.0, 5.14, 16.58], [0.0, 3.59, 17.3], [-4.35, 8.04, 18.0], [-1.4, 8.04, 18.0], [2.88, 5.72, 18.14], [-1.4, 11.24, 18.28], [1.4, 3.41, 18.28], [0.0, 0.02, 18.98], [-0.0, 14.13, 19.64], [-2.87, 9.61, 19.99], [0.0, 1.2, 20.23], [2.88, 4.56, 20.6], [0.01, 3.96, 20.75], [2.9, 7.31, 21.25], [2.89, 5.72, 21.87], [-1.58, 9.93, 22.58], [1.47, 2.37, 22.5], [5.68, 7.82, 22.73], [1.43, 5.52, 22.74], [-1.4, 13.31, 22.72], [-2.97, 9.9, 23.53], [-3.35, 8.34, 24.19], [0.25, 12.15, 24.63], [-2.93, 11.21, 24.67], [-0.01, 14.02, 6.91], [-2.88, 5.49, 7.48], [-0.03, 8.87, 7.72], [-0.01, 15.11, 8.2], [1.46, 11.68, 9.01], [-1.46, 3.85, 9.02], [2.88, 9.37, 9.24], [-1.45, 7.01, 9.17], [-4.3, 7.02, 9.15], [0.0, 11.47, 9.89], [0.0, 2.11, 10.65], [-2.87, 5.39, 11.0], [0.0, 12.66, 11.14], [2.87, 8.11, 11.57], [0.0, 15.39, 11.73], [2.88, 10.85, 12.07], [2.88, 9.32, 12.79], [-1.48, 5.93, 13.49], [-4.27, 5.93, 13.49], [0.0, 11.45, 13.63], [1.48, 9.13, 13.77], [4.27, 9.13, 13.77], [-2.88, 5.74, 14.46], [-2.88, 4.2, 15.19], [0.0, 7.49, 15.48], [-2.88, 6.95, 15.68], [0.0, 10.21, 16.09], [2.88, 9.67, 16.29], [0.0, 12.97, 16.58], [0.0, 11.43, 17.3], [1.4, 8.04, 18.0], [4.35, 8.04, 18.0], [-2.88, 5.72, 18.14], [-1.4, 3.41, 18.28], [1.4, 11.24, 18.28], [0.0, 7.85, 18.98], [0.03, 6.32, 19.69], [2.87, 9.6, 19.98], [-0.01, 9.05, 20.2], [-2.86, 4.49, 20.6], [-0.02, 11.8, 20.85], [-2.79, 7.24, 21.02], [-2.87, 5.73, 21.79], [-1.5, 2.32, 22.54], [1.44, 10.02, 22.48], [0.01, 7.76, 22.56], [1.42, 13.42, 22.66], [-1.45, 5.54, 22.74], [2.83, 9.92, 23.47], [2.95, 8.53, 24.46], [-0.07, 3.96, 24.29], [2.67, 11.06, 24.72], [2.14, 10.68, 43.49], [3.63, 6.61, 42.79], [-0.27, 13.83, 43.12], [5.03, 8.29, 42.18], [1.16, 9.61, 42.12], [2.39, 7.87, 41.66], [3.45, 10.57, 41.24], [-1.0, 1.56, 40.84], [0.19, 13.16, 40.22], [1.01, 10.54, 40.25], [2.21, 6.95, 39.71], [4.21, 8.38, 39.49], [3.75, 5.95, 38.74], [-0.07, 14.74, 38.62], [1.85, 8.56, 38.46], [1.36, 11.1, 37.79], [3.4, 9.54, 37.54], [4.61, 7.93, 37.03], [-0.31, 13.22, 36.98], [1.0, 6.94, 36.4], [2.29, 8.03, 35.83], [3.13, 10.56, 35.78], [4.35, 6.93, 35.25], [0.65, 11.09, 35.02], [0.15, 13.77, 34.35], [2.07, 9.55, 34.17], [3.99, 8.57, 34.0], [3.5, 5.88, 33.33], [-0.21, 1.71, 33.08], [1.0, 10.54, 32.57], [1.83, 8.0, 32.53], [3.15, 6.94, 31.94], [4.43, 8.04, 31.39], [-0.47, 13.18, 31.26], [0.73, 9.63, 30.74], [2.79, 10.93, 30.72], [2.27, 8.51, 29.85], [4.14, 9.59, 29.81], [0.23, 0.55, 29.44], [-0.17, 13.57, 28.47], [1.84, 7.01, 28.57], [2.97, 10.57, 28.23], [3.76, 7.93, 27.66], [-0.85, 14.5, 27.07], [0.82, 10.57, 26.69], [1.27, 8.13, 26.96], [2.75, 9.59, 26.46], [-1.57, 13.27, 26.01], [2.14, 5.45, 43.49], [-2.12, 9.22, 42.79], [-0.27, 8.6, 43.12], [-0.72, 10.9, 42.18], [1.16, 4.38, 42.12], [-3.36, 10.49, 41.66], [3.45, 5.35, 41.24], [-1.0, 12.01, 40.84], [0.19, 7.93, 40.22], [1.01, 5.32, 40.25], [-3.54, 9.57, 39.71], [-1.54, 11.0, 39.49], [-2.0, 8.56, 38.74], [-0.07, 9.52, 38.62], [1.85, 3.34, 38.46], [1.36, 5.88, 37.79], [-2.35, 12.16, 37.54], [-1.14, 10.54, 37.03], [-0.31, 8.0, 36.98], [1.0, 1.72, 36.4], [-3.46, 10.64, 35.83], [3.13, 5.34, 35.78], [-1.4, 9.55, 35.25], [0.65, 5.87, 35.02], [0.15, 8.55, 34.35], [2.07, 4.33, 34.17], [-1.76, 11.18, 34.0], [-2.25, 8.49, 33.33], [-0.21, 12.16, 33.08], [1.0, 5.32, 32.57], [1.83, 2.78, 32.53], [-2.6, 9.55, 31.94], [-1.3, 10.61, 31.32], [-0.48, 7.91, 31.3], [0.79, 4.38, 30.79], [2.75, 5.85, 30.61], [2.33, 3.33, 29.89], [-1.49, 12.15, 29.64], [0.44, 11.23, 29.49], [-0.32, 8.53, 28.9], [-3.94, 9.49, 28.85], [2.96, 5.32, 28.21], [-1.65, 10.74, 27.89], [-0.37, 9.31, 27.27], [0.81, 4.71, 26.71], [-3.95, 9.82, 26.88], [2.78, 3.96, 26.68], [-1.38, 8.58, 26.04], [-3.61, 8.07, 43.49], [-2.12, 4.0, 42.79], [-0.27, 3.38, 43.12], [-0.72, 5.68, 42.18], [-4.59, 6.99, 42.12], [-3.36, 5.26, 41.66], [-2.31, 7.96, 41.24], [-1.0, 6.79, 40.84], [0.19, 2.71, 40.22], [-4.74, 7.93, 40.25], [2.21, 12.18, 39.71], [-1.54, 5.77, 39.49], [-2.0, 3.33, 38.74], [-0.07, 4.3, 38.62], [-3.9, 5.95, 38.46], [-4.39, 8.49, 37.79], [-2.35, 6.93, 37.54], [-1.14, 5.32, 37.03], [-0.31, 2.78, 36.98], [1.0, 12.17, 36.4], [-3.46, 5.42, 35.83], [-2.62, 7.95, 35.78], [-1.4, 4.32, 35.25], [-5.11, 8.48, 35.02], [0.15, 3.33, 34.35], [-3.68, 6.94, 34.17], [-1.76, 5.95, 34.0], [-2.25, 3.27, 33.33], [-0.21, 6.93, 33.08], [-4.75, 7.93, 32.57], [-3.92, 5.39, 32.53], [-2.6, 4.33, 31.94], [-1.31, 5.38, 31.32], [-0.42, 2.71, 31.31], [-5.02, 6.93, 30.82], [-3.05, 8.45, 30.61], [-3.54, 5.89, 29.86], [-1.57, 6.89, 29.67], [0.36, 5.92, 29.45], [-0.06, 3.08, 28.92], [1.87, 12.41, 28.3], [-2.88, 7.81, 28.2], [-1.74, 5.2, 28.17], [-0.61, 4.0, 27.53], [-5.48, 7.57, 26.05], [-3.78, 5.64, 26.56], [-3.4, 7.71, 26.26], [-1.14, 2.85, 26.32]], "largest_force_eV_per_A": 0.045}, "notes_on_the_results": {"warnings": ["The slab of Zr₃GeO₈ carries a field, by which its levels are put 0.15 eV lower at the interface than in its middle. The values are less sure for that."]}, "run_times": ["structure search with the learned potential PET-MAD and D3 (248 atoms): 1,189 s on 16 vCPUs (AMD EPYC).", "r²SCAN+rVV10 potentials and edges of a bulk crystal in our DFT code, 2 runs (12 to 13 atoms): 6 to 9 s each on 16 vCPUs (AMD EPYC, Intel Xeon).", "HSE06 band edges of a bulk crystal in our DFT code, 2 runs (12 to 13 atoms): 13 to 21 s each on 16 vCPUs (AMD EPYC).", "r²SCAN+rVV10 relaxation of a slab in our DFT code, 7 runs (104 to 248 atoms): 55 to 1,098 s each on 16 vCPUs (AMD EPYC, Intel Xeon).", "r²SCAN+rVV10 single point of a slab in our DFT code, 7 runs (104 to 248 atoms): 43 to 377 s each on 16 vCPUs (AMD EPYC, Intel Xeon)."]}